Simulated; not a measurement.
{"series": "Diffusion of Zn in place of Ru, with one Ru vacancy, along grain boundaries of RuAl (CsCl type)", "what_changes": "the boundary", "about": "These values are gathered from the members' own records, and the series may have further members that aren't given here. A pair of members is compared in the methods that have both. The methods disagree on it if two put it in opposite orders, each by more than any stated margin, and it's otherwise too close to tell if one is within that margin. Signs are counted likewise. A percentage is null where the mean size is within the margin. Agreement between methods doesn't show that they're right.", "quantities": [{"quantity": "migration barrier in the easiest direction, in eV", "methods_and_checks": ["r²SCAN forms and saddles in the DFT code, from a learned potential's search, with the other methods as single points on those structures, scaled to their own lattices. They're at 0 K, with one defect in a small periodic cell. Each migration barrier counts from the lowest state in its own cell, so a boundary that binds the mover can have a higher one than the crystal and still carry more. A migration barrier leaves out the cost of forming the defect. Antisites weren't sought beside a guest, while one of the host's own defects stands for any small group that was found with that atom less or more. Too few measurements could be compared to pass or fail our migration barriers in conducting compounds. The mean error of r²SCAN was 1.56 eV for 3 loosely measured activation energies of guests in films of TiN (205% of their size, with all of ours too high). Such measurements disagree widely, and a film may have open gaps between its grains."], "members": [{"member": "Σ3 (112)[1-10] symmetric tilt boundary", "note": "For Zn in place of Ru, with one Ru vacancy, at the boundary: in this narrow cell it can travel through its periodic image, by a closed row of displaced atoms or by leaving a part of itself behind, which is no lone defect's route. Such forms, and the hops whose proposed paths do so, were set aside. ", "r²SCAN": 2.46, "PBEsol": 2.49, "RPBE": 2.28}, {"member": "Σ5 (310)[001] symmetric tilt boundary", "note": "For Zn in place of Ru, with one Ru vacancy, at the boundary: in this narrow cell it can travel through its periodic image, by a closed row of displaced atoms or by leaving a part of itself behind, which is no lone defect's route. Such forms, and the hops whose proposed paths do so, were set aside. ", "r²SCAN": 2.4, "PBEsol": 2.58, "RPBE": 2.33}, {"member": "Σ3 (111)[1-10] symmetric tilt boundary", "r²SCAN": 2.62, "RPBE": 2.47}]}, {"quantity": "segregation energy of the lowest state, in eV (negative where it's bound)", "methods_and_checks": ["r²SCAN forms and saddles in the DFT code, from a learned potential's search, with the other methods as single points on those structures, scaled to their own lattices. They're at 0 K, with one defect in a small periodic cell. Each migration barrier counts from the lowest state in its own cell, so a boundary that binds the mover can have a higher one than the crystal and still carry more. A migration barrier leaves out the cost of forming the defect. Antisites weren't sought beside a guest, while one of the host's own defects stands for any small group that was found with that atom less or more. Too few measurements could be compared to pass or fail our migration barriers in conducting compounds. The mean error of r²SCAN was 1.56 eV for 3 loosely measured activation energies of guests in films of TiN (205% of their size, with all of ours too high). Such measurements disagree widely, and a film may have open gaps between its grains. "], "members": [{"member": "Σ3 (112)[1-10] symmetric tilt boundary", "note": "For Zn in place of Ru, with one Ru vacancy, at the boundary: in this narrow cell it can travel through its periodic image, by a closed row of displaced atoms or by leaving a part of itself behind, which is no lone defect's route. Such forms, and the hops whose proposed paths do so, were set aside. ", "r²SCAN": -0.66, "PBEsol": -0.66, "RPBE": -0.65}, {"member": "Σ5 (310)[001] symmetric tilt boundary", "note": "For Zn in place of Ru, with one Ru vacancy, at the boundary: in this narrow cell it can travel through its periodic image, by a closed row of displaced atoms or by leaving a part of itself behind, which is no lone defect's route. Such forms, and the hops whose proposed paths do so, were set aside. ", "r²SCAN": -1.37, "PBEsol": -1.44, "RPBE": -1.41}, {"member": "Σ3 (111)[1-10] symmetric tilt boundary", "r²SCAN": -1.06, "PBEsol": -1.12, "RPBE": -0.99}], "agreement": {"margin": 0.05, "all methods": {"on_each_member's_sign": {"agree": 3, "disagree": 0}, "on_each_pair's_order": {"agree": 3, "disagree": 0}}, "PBEsol against r²SCAN": {"on_each_member's_sign": {"agree": 3, "disagree": 0}, "on_each_pair's_order": {"agree": 3, "disagree": 0}, "mean_difference": -0.0433, "mean_absolute_difference_as_percent_of_the_mean_size": 4.2, "mean_absolute_difference_in_changes_between_members_as_percent_of_their_mean_size": 9.9}, "RPBE against r²SCAN": {"on_each_member's_sign": {"agree": 3, "disagree": 0}, "on_each_pair's_order": {"agree": 3, "disagree": 0}, "mean_difference": 0.0133, "mean_absolute_difference_as_percent_of_the_mean_size": 3.9, "mean_absolute_difference_in_changes_between_members_as_percent_of_their_mean_size": 15.5}}}, {"quantity": "migration barrier in the easiest direction less the perfect crystal's, in eV", "methods_and_checks": ["r²SCAN forms and saddles in the DFT code, from a learned potential's search, with the other methods as single points on those structures, scaled to their own lattices. They're at 0 K, with one defect in a small periodic cell. Each migration barrier counts from the lowest state in its own cell, so a boundary that binds the mover can have a higher one than the crystal and still carry more. A migration barrier leaves out the cost of forming the defect. Antisites weren't sought beside a guest, while one of the host's own defects stands for any small group that was found with that atom less or more. Too few measurements could be compared to pass or fail our migration barriers in conducting compounds. The mean error of r²SCAN was 1.56 eV for 3 loosely measured activation energies of guests in films of TiN (205% of their size, with all of ours too high). Such measurements disagree widely, and a film may have open gaps between its grains."], "members": [{"member": "Σ3 (112)[1-10] symmetric tilt boundary", "note": "For Zn in place of Ru, with one Ru vacancy, at the boundary: in this narrow cell it can travel through its periodic image, by a closed row of displaced atoms or by leaving a part of itself behind, which is no lone defect's route. Such forms, and the hops whose proposed paths do so, were set aside. ", "r²SCAN": 0.14, "PBEsol": 0.06, "RPBE": 0.11}, {"member": "Σ5 (310)[001] symmetric tilt boundary", "note": "For Zn in place of Ru, with one Ru vacancy, at the boundary: in this narrow cell it can travel through its periodic image, by a closed row of displaced atoms or by leaving a part of itself behind, which is no lone defect's route. Such forms, and the hops whose proposed paths do so, were set aside. ", "r²SCAN": 0.09, "PBEsol": 0.15, "RPBE": 0.16}, {"member": "Σ3 (111)[1-10] symmetric tilt boundary"}]}, {"quantity": "activation energy of that mover's dilute flux in the easiest direction less the perfect crystal's, in eV (with the segregation energy counted)", "methods_and_checks": ["r²SCAN forms and saddles in the DFT code, from a learned potential's search, with the other methods as single points on those structures, scaled to their own lattices. They're at 0 K, with one defect in a small periodic cell. Each migration barrier counts from the lowest state in its own cell, so a boundary that binds the mover can have a higher one than the crystal and still carry more. A migration barrier leaves out the cost of forming the defect. Antisites weren't sought beside a guest, while one of the host's own defects stands for any small group that was found with that atom less or more. Too few measurements could be compared to pass or fail our migration barriers in conducting compounds. The mean error of r²SCAN was 1.56 eV for 3 loosely measured activation energies of guests in films of TiN (205% of their size, with all of ours too high). Such measurements disagree widely, and a film may have open gaps between its grains. "], "members": [{"member": "Σ3 (112)[1-10] symmetric tilt boundary", "note": "For Zn in place of Ru, with one Ru vacancy, at the boundary: in this narrow cell it can travel through its periodic image, by a closed row of displaced atoms or by leaving a part of itself behind, which is no lone defect's route. Such forms, and the hops whose proposed paths do so, were set aside. ", "r²SCAN": -0.51, "PBEsol": -0.6, "RPBE": -0.54}, {"member": "Σ5 (310)[001] symmetric tilt boundary", "note": "For Zn in place of Ru, with one Ru vacancy, at the boundary: in this narrow cell it can travel through its periodic image, by a closed row of displaced atoms or by leaving a part of itself behind, which is no lone defect's route. Such forms, and the hops whose proposed paths do so, were set aside. ", "r²SCAN": -1.28, "PBEsol": -1.29, "RPBE": -1.26}, {"member": "Σ3 (111)[1-10] symmetric tilt boundary", "r²SCAN": -0.76}]}]}